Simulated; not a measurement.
{"series": "Thermal ALD from Ni(EtCp)2 and SiH4 and then H2", "what_changes": "the film or its face", "about": "These values are gathered from the members' own records, and the series may have further members that aren't given here. A pair of members is compared in the methods that have both. The methods disagree on it if two put it in opposite orders, each by more than any stated margin, and it's otherwise too close to tell if one is within that margin. Signs are counted likewise. A percentage is null where the mean size is within the margin. Agreement between methods doesn't show that they're right.", "quantities": [{"quantity": "the lowest temperature at which the precursor by itself goes on depositing its metal, or a carbide, nitride, oxide or phosphide of it, in K", "methods_and_checks": ["Our own mean-field simulations of thermal ALD on one face of the film, every 25 °C from 50 to 650 °C, with rate constants from plane-wave DFT: rev-vdW-DF2's structures and vibrations, and each functional's single points. Doses are 10 Pa of the precursor for 2 s and 100 Pa of each co-reactant for 10 s. optB88-vdW is close kin to rev-vdW-DF2, and RPBE has no dispersion, which can give a molecule a false barrier to landing. The model has only the film's own surface and buries free carbon only where a quantity says so, so it can miss the decomposition that ends a real window. It assumes that by-products never return, so that an uphill cycle can run, that a dose of Si or B limits itself, and that just one layer of a compound film can react in a cycle, and mixes freely. It also assumes that H and a co-reactant's own species don't crowd the precursor's, though in DFT's layers they do. Many windows rest on that, so a note gives rev-vdW-DF2's value with shared crowding where it differs. Each cycle has its own list of steps, whose choice can change a carbon-bearing precursor's growth hundreds of times, and decide whether there is any. A full layer can jam, since a step's products need their whole size in it, which can give a false lack of growth. Growth can be very sensitive to those sizes: making one residue 7% smaller cut one cycle's a hundredfold, and giving fragments that differ only in H their own sizes, in place of one, moved some onsets by over 200 K, in several functionals alike. Growth counts as the film's where it's near its composition, the precursor doesn't go on depositing with its residues, and no one foreign solid stays favoured, with over one atom a nm² of its foreign elements on the face, through all the doses (in unlimited growth, the precursor's) of the last cycle, or of most of the last ones where they swing. One usually is after some dose, so a real film may be impure. Growth doesn't count as self-limited where a longer dose of the precursor, or of a co-reactant with Al or Zn, was found to raise the deposit steeply, to several layers. All four functionals put every checked deposition from a halide, a carbonyl or RuO4 too far uphill, by about half of its enthalpy's mean size, so a lack of growth, or etching, may be false even where they agree. This model missed our pass mark against published processes (70% of each outcome right, and temperatures within 50 K, better than guessing their median and 75% in order). So did an earlier version, whose cases guided its changes. It ran at its own doses, on flat faces, and is fitted to no case, but wasn't built blind to any. Growth counted, self-limited or not, at any temperature that the paper tried, unless one foreign solid stayed favoured. The figures are rev-vdW-DF2's. Its new cases are too few for a pass. Of 6 processes that grew the metal, it grew it in 3, but all of those are just old cases with one more dose. In 6 that grew an oxide or a nitride, it grew no metal, but nothing else either. For 7 precursors, its temperatures of decomposition were a mean 219 K from the published ones (42% of the absolute temperature; +162 K with its sign), or 120 K (23%; +40 K) if their carbon can become graphite, against 85 K for guessing their median. Many of the published ones are only upper bounds, and one is disputed. On the old cases, which are no test of the changes, it grew the metal in 19 of the 24 that did (RPBE in 4, and rev-vdW-DF2 in 2 if every adsorbate crowds every other), and wrongly in 3 of the 11 that didn't. It was off by 78 K (16%; +58 K) in 18 lowest reported temperatures of growth, against 47 K for guessing, and by 267 K (50%; +255 K) in 8 of decomposition, or 126 K (24%; +37 K) with graphite, against 86 K. Temperatures outside 50 to 650 °C count as those ends, and without graphite 9 of the 15 precursors didn't decompose below 650 °C. Most of the processes that grew the metal burn the ligands of Ru, Rh or Ir, and none confirms the model's growth from a chloride, or of a silicide or an aluminide. The model also missed our pass mark on published processes for Co, Cu, Ni, Pt, W and four nitrides, with no silicide or aluminide among them. They were listed beforehand, but the model was then changed after runs on closely related cycles, and a few weren't calculated. In rev-vdW-DF2 it grew the metal in 13 of 15 that did (7 if every adsorbate crowds every other, and 4 in RPBE), though two of those were only a Cu precursor's own decomposition. The count stayed at 13 until more of nitrogen's steps were added, which made it 14, but that came after these results had been seen, so the gain is no test. It grew the metal in just 2 of 12 more that had been set aside as poorer tests. It grew a conducting nitride in 2 of 10 that did, and only from 450 °C. Of 28 that gave an oxide, another nitride or nothing, it wrongly grew the conductor in 11 (4 with that crowding), and nothing in 14. With O₂ or O₃ as the only co-reactant, all 12 processes of Co, Cu, Ni and W really gave oxides, but it gave the metal in 7. It was off by a mean 122 K (23% of the absolute temperature; +89 K with its sign) in 11 lowest reported temperatures of growth, most of all on the nitrides, against 79 K for guessing their median. In 11 temperatures of decomposition, many only bounds and none on Cu or Ni, it was off by 264 K (51%; +264 K), or 135 K (26%; +84 K) with graphite, against 66 K. Those figures count as 650 °C the 2 that didn't grow below that, and the 7 that didn't decompose (1 with graphite)."], "members": [{"member": "NiSi(010)", "note": "No temperature can be given in r²SCAN+rVV10 and RPBE. With shared crowding, 448 K. Any metal from the precursor by itself grows at this compound face's rates, though it would soon cover the face, so such growth may be false. The precursor's carbon has no sink in the model's main runs, so any that stays shuts the face, and limits the growth by assumption. A lack of deposition by the precursor alone, or a window's upper end, is therefore no sign that it's stable. In the other limit, if its carbon can also become graphite with no barrier, which may be too easy, the precursor alone first goes on depositing at 400 °C in rev-vdW-DF2. Only bare C atoms and chains become graphite, so any other fragments can jam the face, and delay that by over 100 K.", "rev-vdW-DF2": 723.0, "optB88-vdW": 473.0}, {"member": "NiSi(111)", "note": "No temperature can be given in RPBE. With shared crowding, none. Any metal from the precursor by itself grows at this compound face's rates, though it would soon cover the face, so such growth may be false. The precursor's carbon has no sink in the model's main runs, so any that stays shuts the face, and limits the growth by assumption. A lack of deposition by the precursor alone, or a window's upper end, is therefore no sign that it's stable. In the other limit, if its carbon can also become graphite with no barrier, which may be too easy, the precursor alone first goes on depositing at 325 °C in rev-vdW-DF2. Only bare C atoms and chains become graphite, so any other fragments can jam the face, and delay that by over 100 K.", "rev-vdW-DF2": 598.0, "r²SCAN+rVV10": 698.0, "optB88-vdW": 573.0}, {"member": "NiSi₂(111)", "note": "No temperature can be given in RPBE. With shared crowding, none. Any metal from the precursor by itself grows at this compound face's rates, though it would soon cover the face, so such growth may be false. The precursor's carbon has no sink in the model's main runs, so any that stays shuts the face, and limits the growth by assumption. A lack of deposition by the precursor alone, or a window's upper end, is therefore no sign that it's stable. In the other limit, if its carbon can also become graphite with no barrier, which may be too easy, the precursor alone first goes on depositing at 150 °C in rev-vdW-DF2. Only bare C atoms and chains become graphite, so any other fragments can jam the face, and delay that by over 100 K. Near or below the simulated amounts of Ni*, DFT's layers rebuild the face or react, so their saturation is unsure, and a real face may go on reacting.", "rev-vdW-DF2": 423.0, "r²SCAN+rVV10": 548.0, "optB88-vdW": 398.0}, {"member": "δ-Ni₂Si(100)", "note": "No temperature can be given in r²SCAN+rVV10 and RPBE. Any metal from the precursor by itself grows at this compound face's rates, though it would soon cover the face, so such growth may be false. At 600 to 625 °C in rev-vdW-DF2 the deposit rises in step with the precursor's dose, though the precursor alone deposits almost nothing. That run has only the shared steps, and may crowd the precursor's own O, N or Si differently, so either result may be false. The precursor's carbon has no sink in the model's main runs, so any that stays shuts the face, and limits the growth by assumption. A lack of deposition by the precursor alone, or a window's upper end, is therefore no sign that it's stable. In the other limit, if its carbon can also become graphite with no barrier, which may be too easy, the precursor alone first goes on depositing at 225 °C in rev-vdW-DF2. Only bare C atoms and chains become graphite, so any other fragments can jam the face, and delay that by over 100 K.", "rev-vdW-DF2": 498.0, "optB88-vdW": 498.0}], "agreement": {"margin": 25.0, "all methods": {"on_each_member's_sign": {"agree": 4, "disagree": 0}, "on_each_pair's_order": {"agree": 4, "disagree": 1, "too_close_to_tell": 1}}, "optB88-vdW against rev-vdW-DF2": {"on_each_member's_sign": {"agree": 4, "disagree": 0}, "on_each_pair's_order": {"agree": 4, "disagree": 1, "too_close_to_tell": 1}, "mean_difference": -75.0, "mean_absolute_difference_as_percent_of_the_mean_size": 13.4, "mean_absolute_difference_in_changes_between_members_as_percent_of_their_mean_size": 75.0}, "r²SCAN+rVV10 against rev-vdW-DF2": {"on_each_member's_sign": {"agree": 2, "disagree": 0}, "on_each_pair's_order": {"agree": 1, "disagree": 0}, "mean_difference": 112.0, "mean_absolute_difference_as_percent_of_the_mean_size": 22.0, "mean_absolute_difference_in_changes_between_members_as_percent_of_their_mean_size": 14.3}}}, {"quantity": "the lowest temperature at which one dose of the precursor by itself leaves a C atom a nm² in broken ligands, in K", "methods_and_checks": ["Our own mean-field simulations of thermal ALD on one face of the film, every 25 °C from 50 to 650 °C, with rate constants from plane-wave DFT: rev-vdW-DF2's structures and vibrations, and each functional's single points. Doses are 10 Pa of the precursor for 2 s and 100 Pa of each co-reactant for 10 s. optB88-vdW is close kin to rev-vdW-DF2, and RPBE has no dispersion, which can give a molecule a false barrier to landing. The model has only the film's own surface and buries free carbon only where a quantity says so, so it can miss the decomposition that ends a real window. It assumes that by-products never return, so that an uphill cycle can run, that a dose of Si or B limits itself, and that just one layer of a compound film can react in a cycle, and mixes freely. It also assumes that H and a co-reactant's own species don't crowd the precursor's, though in DFT's layers they do. Many windows rest on that, so a note gives rev-vdW-DF2's value with shared crowding where it differs. Each cycle has its own list of steps, whose choice can change a carbon-bearing precursor's growth hundreds of times, and decide whether there is any. A full layer can jam, since a step's products need their whole size in it, which can give a false lack of growth. Growth can be very sensitive to those sizes: making one residue 7% smaller cut one cycle's a hundredfold, and giving fragments that differ only in H their own sizes, in place of one, moved some onsets by over 200 K, in several functionals alike. Growth counts as the film's where it's near its composition, the precursor doesn't go on depositing with its residues, and no one foreign solid stays favoured, with over one atom a nm² of its foreign elements on the face, through all the doses (in unlimited growth, the precursor's) of the last cycle, or of most of the last ones where they swing. One usually is after some dose, so a real film may be impure. Growth doesn't count as self-limited where a longer dose of the precursor, or of a co-reactant with Al or Zn, was found to raise the deposit steeply, to several layers. All four functionals put every checked deposition from a halide, a carbonyl or RuO4 too far uphill, by about half of its enthalpy's mean size, so a lack of growth, or etching, may be false even where they agree. This model missed our pass mark against published processes (70% of each outcome right, and temperatures within 50 K, better than guessing their median and 75% in order). So did an earlier version, whose cases guided its changes. It ran at its own doses, on flat faces, and is fitted to no case, but wasn't built blind to any. Growth counted, self-limited or not, at any temperature that the paper tried, unless one foreign solid stayed favoured. The figures are rev-vdW-DF2's. Its new cases are too few for a pass. Of 6 processes that grew the metal, it grew it in 3, but all of those are just old cases with one more dose. In 6 that grew an oxide or a nitride, it grew no metal, but nothing else either. For 7 precursors, its temperatures of decomposition were a mean 219 K from the published ones (42% of the absolute temperature; +162 K with its sign), or 120 K (23%; +40 K) if their carbon can become graphite, against 85 K for guessing their median. Many of the published ones are only upper bounds, and one is disputed. On the old cases, which are no test of the changes, it grew the metal in 19 of the 24 that did (RPBE in 4, and rev-vdW-DF2 in 2 if every adsorbate crowds every other), and wrongly in 3 of the 11 that didn't. It was off by 78 K (16%; +58 K) in 18 lowest reported temperatures of growth, against 47 K for guessing, and by 267 K (50%; +255 K) in 8 of decomposition, or 126 K (24%; +37 K) with graphite, against 86 K. Temperatures outside 50 to 650 °C count as those ends, and without graphite 9 of the 15 precursors didn't decompose below 650 °C. Most of the processes that grew the metal burn the ligands of Ru, Rh or Ir, and none confirms the model's growth from a chloride, or of a silicide or an aluminide. The model also missed our pass mark on published processes for Co, Cu, Ni, Pt, W and four nitrides, with no silicide or aluminide among them. They were listed beforehand, but the model was then changed after runs on closely related cycles, and a few weren't calculated. In rev-vdW-DF2 it grew the metal in 13 of 15 that did (7 if every adsorbate crowds every other, and 4 in RPBE), though two of those were only a Cu precursor's own decomposition. The count stayed at 13 until more of nitrogen's steps were added, which made it 14, but that came after these results had been seen, so the gain is no test. It grew the metal in just 2 of 12 more that had been set aside as poorer tests. It grew a conducting nitride in 2 of 10 that did, and only from 450 °C. Of 28 that gave an oxide, another nitride or nothing, it wrongly grew the conductor in 11 (4 with that crowding), and nothing in 14. With O₂ or O₃ as the only co-reactant, all 12 processes of Co, Cu, Ni and W really gave oxides, but it gave the metal in 7. It was off by a mean 122 K (23% of the absolute temperature; +89 K with its sign) in 11 lowest reported temperatures of growth, most of all on the nitrides, against 79 K for guessing their median. In 11 temperatures of decomposition, many only bounds and none on Cu or Ni, it was off by 264 K (51%; +264 K), or 135 K (26%; +84 K) with graphite, against 66 K. Those figures count as 650 °C the 2 that didn't grow below that, and the 7 that didn't decompose (1 with graphite)."], "members": [{"member": "NiSi(010)", "note": "None up to 923 K in RPBE. Perhaps lower in rev-vdW-DF2, r²SCAN+rVV10 and optB88-vdW. Any metal from the precursor by itself grows at this compound face's rates, though it would soon cover the face, so such growth may be false. The precursor's carbon has no sink in the model's main runs, so any that stays shuts the face, and limits the growth by assumption. A lack of deposition by the precursor alone, or a window's upper end, is therefore no sign that it's stable. In the other limit, if its carbon can also become graphite with no barrier, which may be too easy, the precursor alone first goes on depositing at 400 °C in rev-vdW-DF2. Only bare C atoms and chains become graphite, so any other fragments can jam the face, and delay that by over 100 K.", "rev-vdW-DF2": 323.0, "r²SCAN+rVV10": 323.0, "optB88-vdW": 323.0}, {"member": "NiSi(111)", "note": "None up to 923 K in RPBE. Perhaps lower in rev-vdW-DF2, r²SCAN+rVV10 and optB88-vdW. Any metal from the precursor by itself grows at this compound face's rates, though it would soon cover the face, so such growth may be false. The precursor's carbon has no sink in the model's main runs, so any that stays shuts the face, and limits the growth by assumption. A lack of deposition by the precursor alone, or a window's upper end, is therefore no sign that it's stable. In the other limit, if its carbon can also become graphite with no barrier, which may be too easy, the precursor alone first goes on depositing at 325 °C in rev-vdW-DF2. Only bare C atoms and chains become graphite, so any other fragments can jam the face, and delay that by over 100 K.", "rev-vdW-DF2": 323.0, "r²SCAN+rVV10": 323.0, "optB88-vdW": 323.0}, {"member": "NiSi₂(111)", "note": "None up to 923 K in RPBE. Perhaps lower in rev-vdW-DF2, r²SCAN+rVV10 and optB88-vdW. Any metal from the precursor by itself grows at this compound face's rates, though it would soon cover the face, so such growth may be false. The precursor's carbon has no sink in the model's main runs, so any that stays shuts the face, and limits the growth by assumption. A lack of deposition by the precursor alone, or a window's upper end, is therefore no sign that it's stable. In the other limit, if its carbon can also become graphite with no barrier, which may be too easy, the precursor alone first goes on depositing at 150 °C in rev-vdW-DF2. Only bare C atoms and chains become graphite, so any other fragments can jam the face, and delay that by over 100 K. Near or below the simulated amounts of Ni*, DFT's layers rebuild the face or react, so their saturation is unsure, and a real face may go on reacting.", "rev-vdW-DF2": 323.0, "r²SCAN+rVV10": 323.0, "optB88-vdW": 323.0}, {"member": "δ-Ni₂Si(100)", "note": "None up to 923 K in RPBE. Perhaps lower in rev-vdW-DF2, r²SCAN+rVV10 and optB88-vdW. Any metal from the precursor by itself grows at this compound face's rates, though it would soon cover the face, so such growth may be false. At 600 to 625 °C in rev-vdW-DF2 the deposit rises in step with the precursor's dose, though the precursor alone deposits almost nothing. That run has only the shared steps, and may crowd the precursor's own O, N or Si differently, so either result may be false. The precursor's carbon has no sink in the model's main runs, so any that stays shuts the face, and limits the growth by assumption. A lack of deposition by the precursor alone, or a window's upper end, is therefore no sign that it's stable. In the other limit, if its carbon can also become graphite with no barrier, which may be too easy, the precursor alone first goes on depositing at 225 °C in rev-vdW-DF2. Only bare C atoms and chains become graphite, so any other fragments can jam the face, and delay that by over 100 K.", "rev-vdW-DF2": 323.0, "r²SCAN+rVV10": 323.0, "optB88-vdW": 323.0}], "agreement": {"margin": 25.0, "all methods": {"on_each_member's_sign": {"agree": 4, "disagree": 0}, "on_each_pair's_order": {"agree": 0, "disagree": 0, "too_close_to_tell": 6}}, "r²SCAN+rVV10 against rev-vdW-DF2": {"on_each_member's_sign": {"agree": 4, "disagree": 0}, "on_each_pair's_order": {"agree": 0, "disagree": 0, "too_close_to_tell": 6}, "mean_difference": 0.0, "mean_absolute_difference_as_percent_of_the_mean_size": 0.0, "mean_absolute_difference_in_changes_between_members_as_percent_of_their_mean_size": null}, "optB88-vdW against rev-vdW-DF2": {"on_each_member's_sign": {"agree": 4, "disagree": 0}, "on_each_pair's_order": {"agree": 0, "disagree": 0, "too_close_to_tell": 6}, "mean_difference": 0.0, "mean_absolute_difference_as_percent_of_the_mean_size": 0.0, "mean_absolute_difference_in_changes_between_members_as_percent_of_their_mean_size": null}}}, {"quantity": "the lowest temperature at which the precursor by itself goes on depositing if its carbon can also become graphite with no barrier, in K", "methods_and_checks": ["Our own mean-field simulations of thermal ALD on one face of the film, every 25 °C from 50 to 650 °C, with rate constants from plane-wave DFT: rev-vdW-DF2's structures and vibrations, and each functional's single points. Doses are 10 Pa of the precursor for 2 s and 100 Pa of each co-reactant for 10 s. optB88-vdW is close kin to rev-vdW-DF2, and RPBE has no dispersion, which can give a molecule a false barrier to landing. The model has only the film's own surface and buries free carbon only where a quantity says so, so it can miss the decomposition that ends a real window. It assumes that by-products never return, so that an uphill cycle can run, that a dose of Si or B limits itself, and that just one layer of a compound film can react in a cycle, and mixes freely. It also assumes that H and a co-reactant's own species don't crowd the precursor's, though in DFT's layers they do. Many windows rest on that, so a note gives rev-vdW-DF2's value with shared crowding where it differs. Each cycle has its own list of steps, whose choice can change a carbon-bearing precursor's growth hundreds of times, and decide whether there is any. A full layer can jam, since a step's products need their whole size in it, which can give a false lack of growth. Growth can be very sensitive to those sizes: making one residue 7% smaller cut one cycle's a hundredfold, and giving fragments that differ only in H their own sizes, in place of one, moved some onsets by over 200 K, in several functionals alike. Growth counts as the film's where it's near its composition, the precursor doesn't go on depositing with its residues, and no one foreign solid stays favoured, with over one atom a nm² of its foreign elements on the face, through all the doses (in unlimited growth, the precursor's) of the last cycle, or of most of the last ones where they swing. One usually is after some dose, so a real film may be impure. Growth doesn't count as self-limited where a longer dose of the precursor, or of a co-reactant with Al or Zn, was found to raise the deposit steeply, to several layers. All four functionals put every checked deposition from a halide, a carbonyl or RuO4 too far uphill, by about half of its enthalpy's mean size, so a lack of growth, or etching, may be false even where they agree. This model missed our pass mark against published processes (70% of each outcome right, and temperatures within 50 K, better than guessing their median and 75% in order). So did an earlier version, whose cases guided its changes. It ran at its own doses, on flat faces, and is fitted to no case, but wasn't built blind to any. Growth counted, self-limited or not, at any temperature that the paper tried, unless one foreign solid stayed favoured. The figures are rev-vdW-DF2's. Its new cases are too few for a pass. Of 6 processes that grew the metal, it grew it in 3, but all of those are just old cases with one more dose. In 6 that grew an oxide or a nitride, it grew no metal, but nothing else either. For 7 precursors, its temperatures of decomposition were a mean 219 K from the published ones (42% of the absolute temperature; +162 K with its sign), or 120 K (23%; +40 K) if their carbon can become graphite, against 85 K for guessing their median. Many of the published ones are only upper bounds, and one is disputed. On the old cases, which are no test of the changes, it grew the metal in 19 of the 24 that did (RPBE in 4, and rev-vdW-DF2 in 2 if every adsorbate crowds every other), and wrongly in 3 of the 11 that didn't. It was off by 78 K (16%; +58 K) in 18 lowest reported temperatures of growth, against 47 K for guessing, and by 267 K (50%; +255 K) in 8 of decomposition, or 126 K (24%; +37 K) with graphite, against 86 K. Temperatures outside 50 to 650 °C count as those ends, and without graphite 9 of the 15 precursors didn't decompose below 650 °C. Most of the processes that grew the metal burn the ligands of Ru, Rh or Ir, and none confirms the model's growth from a chloride, or of a silicide or an aluminide. The model also missed our pass mark on published processes for Co, Cu, Ni, Pt, W and four nitrides, with no silicide or aluminide among them. They were listed beforehand, but the model was then changed after runs on closely related cycles, and a few weren't calculated. In rev-vdW-DF2 it grew the metal in 13 of 15 that did (7 if every adsorbate crowds every other, and 4 in RPBE), though two of those were only a Cu precursor's own decomposition. The count stayed at 13 until more of nitrogen's steps were added, which made it 14, but that came after these results had been seen, so the gain is no test. It grew the metal in just 2 of 12 more that had been set aside as poorer tests. It grew a conducting nitride in 2 of 10 that did, and only from 450 °C. Of 28 that gave an oxide, another nitride or nothing, it wrongly grew the conductor in 11 (4 with that crowding), and nothing in 14. With O₂ or O₃ as the only co-reactant, all 12 processes of Co, Cu, Ni and W really gave oxides, but it gave the metal in 7. It was off by a mean 122 K (23% of the absolute temperature; +89 K with its sign) in 11 lowest reported temperatures of growth, most of all on the nitrides, against 79 K for guessing their median. In 11 temperatures of decomposition, many only bounds and none on Cu or Ni, it was off by 264 K (51%; +264 K), or 135 K (26%; +84 K) with graphite, against 66 K. Those figures count as 650 °C the 2 that didn't grow below that, and the 7 that didn't decompose (1 with graphite)."], "members": [{"member": "NiSi(010)", "note": "No temperature can be given in RPBE. With shared crowding, 448 K. Any metal from the precursor by itself grows at this compound face's rates, though it would soon cover the face, so such growth may be false. The precursor's carbon has no sink in the model's main runs, so any that stays shuts the face, and limits the growth by assumption. A lack of deposition by the precursor alone, or a window's upper end, is therefore no sign that it's stable. In the other limit, if its carbon can also become graphite with no barrier, which may be too easy, the precursor alone first goes on depositing at 400 °C in rev-vdW-DF2. Only bare C atoms and chains become graphite, so any other fragments can jam the face, and delay that by over 100 K.", "rev-vdW-DF2": 673.0, "r²SCAN+rVV10": 723.0, "optB88-vdW": 473.0}, {"member": "NiSi(111)", "note": "No temperature can be given in RPBE. With shared crowding, none. Any metal from the precursor by itself grows at this compound face's rates, though it would soon cover the face, so such growth may be false. The precursor's carbon has no sink in the model's main runs, so any that stays shuts the face, and limits the growth by assumption. A lack of deposition by the precursor alone, or a window's upper end, is therefore no sign that it's stable. In the other limit, if its carbon can also become graphite with no barrier, which may be too easy, the precursor alone first goes on depositing at 325 °C in rev-vdW-DF2. Only bare C atoms and chains become graphite, so any other fragments can jam the face, and delay that by over 100 K.", "rev-vdW-DF2": 598.0, "r²SCAN+rVV10": 698.0, "optB88-vdW": 573.0}, {"member": "NiSi₂(111)", "note": "No temperature can be given in RPBE. With shared crowding, none. Any metal from the precursor by itself grows at this compound face's rates, though it would soon cover the face, so such growth may be false. The precursor's carbon has no sink in the model's main runs, so any that stays shuts the face, and limits the growth by assumption. A lack of deposition by the precursor alone, or a window's upper end, is therefore no sign that it's stable. In the other limit, if its carbon can also become graphite with no barrier, which may be too easy, the precursor alone first goes on depositing at 150 °C in rev-vdW-DF2. Only bare C atoms and chains become graphite, so any other fragments can jam the face, and delay that by over 100 K. Near or below the simulated amounts of Ni*, DFT's layers rebuild the face or react, so their saturation is unsure, and a real face may go on reacting.", "rev-vdW-DF2": 423.0, "r²SCAN+rVV10": 548.0, "optB88-vdW": 398.0}, {"member": "δ-Ni₂Si(100)", "note": "No temperature can be given in RPBE. Any metal from the precursor by itself grows at this compound face's rates, though it would soon cover the face, so such growth may be false. At 600 to 625 °C in rev-vdW-DF2 the deposit rises in step with the precursor's dose, though the precursor alone deposits almost nothing. That run has only the shared steps, and may crowd the precursor's own O, N or Si differently, so either result may be false. The precursor's carbon has no sink in the model's main runs, so any that stays shuts the face, and limits the growth by assumption. A lack of deposition by the precursor alone, or a window's upper end, is therefore no sign that it's stable. In the other limit, if its carbon can also become graphite with no barrier, which may be too easy, the precursor alone first goes on depositing at 225 °C in rev-vdW-DF2. Only bare C atoms and chains become graphite, so any other fragments can jam the face, and delay that by over 100 K.", "rev-vdW-DF2": 498.0, "r²SCAN+rVV10": 748.0, "optB88-vdW": 498.0}], "agreement": {"margin": 25.0, "all methods": {"on_each_member's_sign": {"agree": 4, "disagree": 0}, "on_each_pair's_order": {"agree": 3, "disagree": 2, "too_close_to_tell": 1}}, "r²SCAN+rVV10 against rev-vdW-DF2": {"on_each_member's_sign": {"agree": 4, "disagree": 0}, "on_each_pair's_order": {"agree": 3, "disagree": 1, "too_close_to_tell": 2}, "mean_difference": 131.0, "mean_absolute_difference_as_percent_of_the_mean_size": 24.0, "mean_absolute_difference_in_changes_between_members_as_percent_of_their_mean_size": 73.5}, "optB88-vdW against rev-vdW-DF2": {"on_each_member's_sign": {"agree": 4, "disagree": 0}, "on_each_pair's_order": {"agree": 4, "disagree": 1, "too_close_to_tell": 1}, "mean_difference": -62.5, "mean_absolute_difference_as_percent_of_the_mean_size": 11.4, "mean_absolute_difference_in_changes_between_members_as_percent_of_their_mean_size": 70.6}}}, {"quantity": "the width of the film's window of self-limited growth up to 400 °C, in K (25 for each temperature in it)", "methods_and_checks": ["Our own mean-field simulations of thermal ALD on one face of the film, every 25 °C from 50 to 650 °C, with rate constants from plane-wave DFT: rev-vdW-DF2's structures and vibrations, and each functional's single points. Doses are 10 Pa of the precursor for 2 s and 100 Pa of each co-reactant for 10 s. optB88-vdW is close kin to rev-vdW-DF2, and RPBE has no dispersion, which can give a molecule a false barrier to landing. The model has only the film's own surface and buries free carbon only where a quantity says so, so it can miss the decomposition that ends a real window. It assumes that by-products never return, so that an uphill cycle can run, that a dose of Si or B limits itself, and that just one layer of a compound film can react in a cycle, and mixes freely. It also assumes that H and a co-reactant's own species don't crowd the precursor's, though in DFT's layers they do. Many windows rest on that, so a note gives rev-vdW-DF2's value with shared crowding where it differs. Each cycle has its own list of steps, whose choice can change a carbon-bearing precursor's growth hundreds of times, and decide whether there is any. A full layer can jam, since a step's products need their whole size in it, which can give a false lack of growth. Growth can be very sensitive to those sizes: making one residue 7% smaller cut one cycle's a hundredfold, and giving fragments that differ only in H their own sizes, in place of one, moved some onsets by over 200 K, in several functionals alike. Growth counts as the film's where it's near its composition, the precursor doesn't go on depositing with its residues, and no one foreign solid stays favoured, with over one atom a nm² of its foreign elements on the face, through all the doses (in unlimited growth, the precursor's) of the last cycle, or of most of the last ones where they swing. One usually is after some dose, so a real film may be impure. Growth doesn't count as self-limited where a longer dose of the precursor, or of a co-reactant with Al or Zn, was found to raise the deposit steeply, to several layers. All four functionals put every checked deposition from a halide, a carbonyl or RuO4 too far uphill, by about half of its enthalpy's mean size, so a lack of growth, or etching, may be false even where they agree. This model missed our pass mark against published processes (70% of each outcome right, and temperatures within 50 K, better than guessing their median and 75% in order). So did an earlier version, whose cases guided its changes. It ran at its own doses, on flat faces, and is fitted to no case, but wasn't built blind to any. Growth counted, self-limited or not, at any temperature that the paper tried, unless one foreign solid stayed favoured. The figures are rev-vdW-DF2's. Its new cases are too few for a pass. Of 6 processes that grew the metal, it grew it in 3, but all of those are just old cases with one more dose. In 6 that grew an oxide or a nitride, it grew no metal, but nothing else either. For 7 precursors, its temperatures of decomposition were a mean 219 K from the published ones (42% of the absolute temperature; +162 K with its sign), or 120 K (23%; +40 K) if their carbon can become graphite, against 85 K for guessing their median. Many of the published ones are only upper bounds, and one is disputed. On the old cases, which are no test of the changes, it grew the metal in 19 of the 24 that did (RPBE in 4, and rev-vdW-DF2 in 2 if every adsorbate crowds every other), and wrongly in 3 of the 11 that didn't. It was off by 78 K (16%; +58 K) in 18 lowest reported temperatures of growth, against 47 K for guessing, and by 267 K (50%; +255 K) in 8 of decomposition, or 126 K (24%; +37 K) with graphite, against 86 K. Temperatures outside 50 to 650 °C count as those ends, and without graphite 9 of the 15 precursors didn't decompose below 650 °C. Most of the processes that grew the metal burn the ligands of Ru, Rh or Ir, and none confirms the model's growth from a chloride, or of a silicide or an aluminide. The model also missed our pass mark on published processes for Co, Cu, Ni, Pt, W and four nitrides, with no silicide or aluminide among them. They were listed beforehand, but the model was then changed after runs on closely related cycles, and a few weren't calculated. In rev-vdW-DF2 it grew the metal in 13 of 15 that did (7 if every adsorbate crowds every other, and 4 in RPBE), though two of those were only a Cu precursor's own decomposition. The count stayed at 13 until more of nitrogen's steps were added, which made it 14, but that came after these results had been seen, so the gain is no test. It grew the metal in just 2 of 12 more that had been set aside as poorer tests. It grew a conducting nitride in 2 of 10 that did, and only from 450 °C. Of 28 that gave an oxide, another nitride or nothing, it wrongly grew the conductor in 11 (4 with that crowding), and nothing in 14. With O₂ or O₃ as the only co-reactant, all 12 processes of Co, Cu, Ni and W really gave oxides, but it gave the metal in 7. It was off by a mean 122 K (23% of the absolute temperature; +89 K with its sign) in 11 lowest reported temperatures of growth, most of all on the nitrides, against 79 K for guessing their median. In 11 temperatures of decomposition, many only bounds and none on Cu or Ni, it was off by 264 K (51%; +264 K), or 135 K (26%; +84 K) with graphite, against 66 K. Those figures count as 650 °C the 2 that didn't grow below that, and the 7 that didn't decompose (1 with graphite)."], "members": [{"member": "NiSi(010)", "note": "Any metal from the precursor by itself grows at this compound face's rates, though it would soon cover the face, so such growth may be false. The precursor's carbon has no sink in the model's main runs, so any that stays shuts the face, and limits the growth by assumption. A lack of deposition by the precursor alone, or a window's upper end, is therefore no sign that it's stable. In the other limit, if its carbon can also become graphite with no barrier, which may be too easy, the precursor alone first goes on depositing at 400 °C in rev-vdW-DF2. Only bare C atoms and chains become graphite, so any other fragments can jam the face, and delay that by over 100 K. Growth counts as self-limited at 325 to 400 °C in optB88-vdW, though it's unlimited at a lower temperature. Only thresholds tell the two apart, so it may still rise in step with the dose. ", "rev-vdW-DF2": 0.0, "r²SCAN+rVV10": 0.0, "optB88-vdW": 0.0, "RPBE": 0.0}, {"member": "NiSi(111)", "note": "With shared crowding, 175 K. At 175 °C in optB88-vdW the deposit's ratio of Si to Ni is over an eighth off 1, so some or all of it is another silicide or the metal, though it counts as NiSi. Any metal from the precursor by itself grows at this compound face's rates, though it would soon cover the face, so such growth may be false. The precursor's carbon has no sink in the model's main runs, so any that stays shuts the face, and limits the growth by assumption. A lack of deposition by the precursor alone, or a window's upper end, is therefore no sign that it's stable. In the other limit, if its carbon can also become graphite with no barrier, which may be too easy, the precursor alone first goes on depositing at 325 °C in rev-vdW-DF2. Only bare C atoms and chains become graphite, so any other fragments can jam the face, and delay that by over 100 K. Growth counts as self-limited at 625 to 650 °C in r²SCAN+rVV10, though it's unlimited at a lower temperature. Only thresholds tell the two apart, so it may still rise in step with the dose. At 275 °C in optB88-vdW the cycles don't settle, but swing, and their mean is given. Such swings need the model's uniform layer, and may not be real. In rev-vdW-DF2 at 175 to 200 and 325 to 400 °C a dose converts or removes nearly all of the main solid in the one layer within reach, so with a deeper reach it might go on.", "rev-vdW-DF2": 50.0, "r²SCAN+rVV10": 0.0, "RPBE": 0.0}, {"member": "NiSi₂(111)", "note": "Any metal from the precursor by itself grows at this compound face's rates, though it would soon cover the face, so such growth may be false. The precursor's carbon has no sink in the model's main runs, so any that stays shuts the face, and limits the growth by assumption. A lack of deposition by the precursor alone, or a window's upper end, is therefore no sign that it's stable. In the other limit, if its carbon can also become graphite with no barrier, which may be too easy, the precursor alone first goes on depositing at 150 °C in rev-vdW-DF2. Only bare C atoms and chains become graphite, so any other fragments can jam the face, and delay that by over 100 K. Growth counts as self-limited at 500 to 625 °C in r²SCAN+rVV10, though it's unlimited at a lower temperature. Only thresholds tell the two apart, so it may still rise in step with the dose. At 100 °C in optB88-vdW, where no growth is given, Ni starts to deposit within 200 more cycles, though perhaps not as the pure film. A functional was run so long at one temperature at most, so growth may start late at others too. Near or below the simulated amounts of Ni*, DFT's layers rebuild the face or react, so their saturation is unsure, and a real face may go on reacting.", "rev-vdW-DF2": 0.0, "r²SCAN+rVV10": 0.0, "optB88-vdW": 0.0, "RPBE": 0.0}, {"member": "δ-Ni₂Si(100)", "note": "Any metal from the precursor by itself grows at this compound face's rates, though it would soon cover the face, so such growth may be false. At 600 to 625 °C in rev-vdW-DF2 the deposit rises in step with the precursor's dose, though the precursor alone deposits almost nothing. That run has only the shared steps, and may crowd the precursor's own O, N or Si differently, so either result may be false. The precursor's carbon has no sink in the model's main runs, so any that stays shuts the face, and limits the growth by assumption. A lack of deposition by the precursor alone, or a window's upper end, is therefore no sign that it's stable. In the other limit, if its carbon can also become graphite with no barrier, which may be too easy, the precursor alone first goes on depositing at 225 °C in rev-vdW-DF2. Only bare C atoms and chains become graphite, so any other fragments can jam the face, and delay that by over 100 K. Growth counts as self-limited at 425 and 575 °C in rev-vdW-DF2, though it's unlimited at a lower temperature. Only thresholds tell the two apart, so it may still rise in step with the dose. In rev-vdW-DF2 at 375 to 400 °C a dose converts or removes nearly all of the main solid in the one layer within reach, so with a deeper reach it might go on. Near or below the simulated amounts of Si*, DFT's layers rebuild the face or react, so their saturation is unsure, and a real face may go on reacting.", "rev-vdW-DF2": 0.0, "r²SCAN+rVV10": 0.0, "optB88-vdW": 0.0, "RPBE": 0.0}]}]}